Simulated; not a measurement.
{"formula": "La13Gd3O24", "space_group": "C2", "property": "band gap", "method": {"name": "HSE06, without phonons or spin–orbit coupling", "program": "dft"}, "notes": ["The least direct gap is taken within one spin.", "HSE06 with spin–orbit coupling isn't set up here for magnets.", "Coordinates of k are in the reciprocal axes of the conventional cell.", "The remaining notes are on the crystal's structure and ground state.", "r²SCAN can choose the wrong magnetic order, or give one to a crystal that really has none."], "caution": "The crystal's structure or ground state is in some doubt; see the notes after the results.", "values": {"band_gap_eV": 5.03, "gap_type": "indirect", "valence_top_at": "zone-boundary point k = (1, 0, −1)", "conduction_bottom_at": "Γ", "least_direct_gap_eV": 5.1, "least_direct_gap_at": "Γ", "band_gap_with_spin_orbit_eV": null}, "structure": {"cell": {"a": 15.914, "b": 11.255, "c": 11.277, "beta": 134.92}, "sites": [["La", "2a", 0, 0, 0], ["La", "2a", 0, 0.4972, 0], ["La", "2b", 0, 0.0515, 0.5], ["La", "4c", 0.0045, 0.7734, 0.7559], ["La", "4c", 0.0058, 0.2796, 0.7512], ["La", "4c", 0.2204, 0.5272, 0.4723], ["La", "4c", 0.2484, 0.2778, 0.7216], ["La", "4c", 0.2492, 0.7745, 0.779], ["Gd", "2b", 0, 0.5575, 0.5], ["Gd", "4c", 0.2199, 0.0256, 0.9707], ["O", "4c", 0.0974, 0.4093, 0.4926], ["O", "4c", 0.1025, 0.6477, 0.2123], ["O", "4c", 0.1031, 0.1473, 0.9883], ["O", "4c", 0.1031, 0.9046, 0.7172], ["O", "4c", 0.1271, 0.1387, 0.4789], ["O", "4c", 0.1279, 0.9152, 0.276], ["O", "4c", 0.1305, 0.6265, 0.7777], ["O", "4c", 0.1327, 0.6741, 0.5146], ["O", "4c", 0.1338, 0.4204, 0.983], ["O", "4c", 0.1382, 0.3761, 0.2618], ["O", "4c", 0.1443, 0.8831, 0.02], ["O", "4c", 0.1459, 0.1674, 0.7699]], "relaxed_in": "r²SCAN", "starting_structure": "a guess, made by putting other elements into another crystal's structure, and relaxing or resizing it with learned potentials"}, "ground_state": {"method": "r²SCAN", "program": "dft", "energy_above_hull_meV_per_atom": 10, "band_gap_eV": 3.94, "magnetic_order": "ferrimagnetic", "kind_of_order_is_decided_in_this_method": false}, "notes_on_the_results": {"notes": ["Both edges belong to the minority spin.", "The remaining notes are on the crystal's structure and ground state.", "The magnetic order is undecided, since the lowest states are too close to rank with confidence."], "on_the_method": {"known_error": "In our tests on crystals other than halides to which it gave 4 to 6 eV, HSE06 missed 14 measured band gaps by 0.4 eV on average, nearly always too narrow, and 28 edges of absorption by as much, either way."}}, "run_times": {"this_property": ["HSE06 single point with band energies (40 atoms, 2×2×2 k-mesh, bands at 1 k-point, spin-polarised): 83 s on 32 vCPUs (AMD EPYC)."]}}